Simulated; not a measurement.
{"material": "P2₁/c Ca₃WO₆(10-1) on R-3m NaInS₂(10-14)", "family": "junctions of semiconductors and insulators", "design": {"substrate": "NaInS2", "film": "Ca3WO6", "fit": 1}, "method": "One abrupt interface between two stoichiometric slabs in vacuum, at 0 K, with the film strained to the substrate. Indices are on the axes of each space group's standard setting. Each crystal was relaxed beforehand in r²SCAN+rVV10 in VASP. The learned potential PET-MAD ranked its faces and endings, and with D3 chose the arrangement, and but for magnetic metals and some other magnets set the film's thinning and inner displacements and each slab's far face, which DFT holds as they are. r²SCAN+rVV10 in our DFT code (PAW, 480 eV, dipole correction) relaxed up to 6 Å on each side of the interface, and the same atoms of each slab alone, for up to three pairs of endings. The values are those of the pair with the highest work of separation less the cost of its two cuts, which is the potential's less what the bare slabs gain in DFT. Band edges are those of the unstrained bulk crystals in HSE06, plus any spin–orbit shift from r²SCAN in VASP, lined up by the atoms' potentials in each slab's middle, and followed to the interface along any field there.", "check_against_measurements": {"summary": "The valence offsets were compared with published measurements on 103 pairs, whatever face was measured, and the conduction offsets on 40, many of them derived from measured gaps. They were 0.91 and 0.93 eV off (root mean square). Half of the valence offsets were within 0.38 eV, but 19 missed by over 1 eV, and the worst by 3.9 eV. Sorted afterwards, those with a face that is said to be made neutral by a partly filled plane, or with a warning of a field, did no better than predicting no change, and those with a gap of over 6 eV were about 1.2 eV off. The work and the dipole are unchecked. About a fifth of the library was added after this comparison: most of its magnets, ordered alloys and semimetals, every crystal of over 24 atoms, and those with Pr, Nd or a noble gas.", "properties": {"valence offset": {"bar": "missed, with a mean error in a change of 0.92 eV, against a bar of 0.35 and 1.76 for predicting no change", "least_change_taken_as_resolved": "0.95 eV"}, "conduction offset": {"bar": "missed, with a mean error in a change of 0.70 eV, against a bar of 0.35 and 1.42 for predicting no change", "least_change_taken_as_resolved": "0.95 eV"}}}, "known_limit": "Our DFT code often warns that a k-mesh, which is shifted off Γ, lacks the crystal's symmetry. For 107 bulk crystals with that warning, the HSE06 gaps were within 0.1 eV of VASP's. Its effect on the slabs is untested.", "warnings": ["Nothing tests how far the two crystals would react in time, or whether this interface could be grown. Other faces, endings or oxygen contents can give very different values."], "substrate": {"formula": "NaInS2", "space_group": "R-3m", "lattice_lengths_A": [3.808, 3.808, 19.697], "face": "(10-14)", "cells_in_the_ending": 1, "outer_planes_before_relaxing": "NaInS₂, NaInS₂ at 2.8 Å", "on_the_relaxed_bare_face": "each element's outermost atom lies at a depth of 0.0 Å for S, 0.2 Å for Na and 0.4 Å for In", "hse06_gap_eV": 2.8, "r2scan_rvv10_gap_without_spin_orbit_coupling_eV": 2.29, "spin_orbit_coupling_included": true, "bare_ionisation_energy_eV": 6.07, "bare_electron_affinity_eV": 3.27}, "film": {"formula": "Ca3WO6", "space_group": "P2_1/c", "lattice_lengths_A": [5.518, 5.811, 9.664], "face": "(10-1)", "cells_in_the_ending": 1, "outer_planes_before_relaxing": "O₂, O at 0.5 Å, Ca₃W at 1.2 Å, O₂ at 2.0 Å", "on_the_relaxed_bare_face": "each element's outermost atom lies at a depth of 0.0 Å for O, 0.6 Å for Ca and 1.0 Å for W", "note": "The lattice lengths are the unstrained crystal's, and the bare levels the strained film's.", "hse06_gap_eV": 4.62, "r2scan_rvv10_gap_without_spin_orbit_coupling_eV": 3.63, "spin_orbit_coupling_included": true, "bare_ionisation_energy_eV": 7.32, "bare_electron_affinity_eV": 2.7}, "fit": "2 cells of Ca₃WO₆(10-1) on 3 of NaInS₂(10-14), with [101] along [20-2-1], in 90.3 Å² and 224 atoms; the film is strained by −0.8% and −1.7% in the plane and +1.2% along its normal", "values": {"valence_offset_eV": -1.34, "conduction_offset_eV": 0.48, "work_of_separation_J_per_m2": 0.79, "shortest_distance_across_A": 2.12, "interface_dipole_eV": -0.1, "alignment": "straddling (type I), with the lower conduction edge in NaInS₂ and the higher valence edge in NaInS₂"}, "standard_errors": {}, "definitions": {"valence_offset_eV": "The film's valence edge less the substrate's.", "conduction_offset_eV": "The film's conduction edge less the substrate's.", "work_of_separation_J_per_m2": "The energy to part the interface into two relaxed slabs, with the film still strained.", "shortest_distance_across_A": "The shortest distance between an atom of the substrate and one of the film.", "interface_dipole_eV": "How far joining raises the film's levels against the substrate's, from where a common vacuum level puts them."}, "search": ["the learned potential PET-MAD, with D3's dispersion, relaxed 32 placings of 2 pairs of endings, and has a work of separation of 0.81 J/m² for this one", "NaInS₂ ends, before relaxing and in one cell of its face, in NaInS₂, NaInS₂ at 2.8 Å", "Ca₃WO₆ ends, before relaxing and in one cell of its face, in O₂, O at 0.5 Å, Ca₃W at 1.2 Å, O₂ at 2.0 Å"], "other_endings": ["in the same DFT with Ca₃WO₆ ending in O, O₂ at 0.8 Å, Ca₃W at 1.6 Å, O₂ at 2.3 Å (the cut goes through a plane of O₂, and leaves it partly filled, with O), which ranks 0.09 J/m² behind: valence offset −0.88 eV, conduction offset +0.93 eV, dipole +0.56 eV and work of separation 0.87 J/m², with a bare ionisation energy of 7.52 eV for Ca₃WO₆ and O–Na nearest across (its joined cell's furthest atom, of S, moved 1.31 Å; less sure, for a rearranged joined cell)"], "bonding": "shortest distance across 2.12 Å (O–In, the film's atom first); contacts within 1.17 times their covalent radii and 0.7 Å of both atoms' shortest: O–In 2.2 per nm² at 2.12–2.16 Å, O–Na 1.1 per nm² at 2.36 Å, Ca–S 5.5 per nm² at 2.96–3.29 Å, Ca–Na 1.1 per nm² at 3.43 Å, Ca–In 1.1 per nm² at 3.53 Å, W–Na 1.1 per nm² at 3.59 Å", "structure": {"cell_A": [[0.0, 7.902, 0.0], [-11.423, 0.0, 0.0], [0.0, 0.0, 51.2]], "symbols": "S Na In S S Na In S S Na In S S Na In S S Na In S S Na In S S Na In S S Na In S S Na In S S Na In S S Na In S S Na In S S Na In S S Na In S S Na In S S Na In S S Na In S S Na In S S Na In S S Na In S S Na In S O O O Ca Ca W Ca O O O O O O Ca Ca W Ca O O O O O O Ca Ca W Ca O O O O O O Ca Ca W Ca O O O O O O Ca Ca W Ca O O O O O O Ca Ca W Ca O O O O O O Ca Ca W Ca O O O O O O Ca Ca W Ca O O O O O O Ca Ca W Ca O O O O O O Ca Ca W Ca O O O O O O Ca Ca W Ca O O O O O O Ca Ca W Ca O O O O O O Ca Ca W Ca O O O O O O Ca Ca W Ca O O O", "substrate_atoms": 84, "positions_from_the_learned_potential_A": [[-5.71, 6.94, 6.83], [-3.8, 4.76, 6.99], [-3.8, 0.69, 7.27], [-5.71, 2.56, 7.13], [-3.81, 0.84, 9.8], [-5.71, 6.6, 9.74], [-5.71, 2.69, 9.78], [-3.81, 4.49, 9.87], [-5.71, 2.69, 12.44], [-3.81, 0.56, 12.54], [-3.81, 4.51, 12.54], [-5.71, 6.34, 12.64], [-3.81, 4.52, 15.18], [-5.71, 2.4, 15.28], [-5.71, 6.35, 15.28], [-3.81, 0.27, 15.38], [-5.71, 6.36, 17.92], [-3.81, 4.23, 18.02], [-3.81, 0.28, 18.02], [-5.71, 2.11, 18.12], [-3.84, 0.31, 20.71], [-5.71, 6.05, 20.89], [-5.73, 2.16, 20.85], [-3.8, 3.94, 21.0], [-5.78, 2.17, 23.52], [-7.76, 7.8, 23.39], [-7.67, 4.03, 23.58], [-5.76, 5.77, 24.03], [-1.9, 6.94, 6.83], [-11.42, 4.76, 6.99], [-11.42, 0.69, 7.27], [-1.91, 2.56, 7.13], [-11.42, 0.84, 9.8], [-1.9, 6.6, 9.74], [-1.9, 2.69, 9.78], [-0.0, 4.49, 9.87], [-1.9, 2.69, 12.44], [-0.0, 0.56, 12.54], [-0.0, 4.51, 12.54], [-1.9, 6.34, 12.64], [-0.0, 4.52, 15.18], [-1.9, 2.4, 15.28], [-1.9, 6.35, 15.28], [-0.0, 0.27, 15.38], [-1.9, 6.36, 17.92], [0.0, 4.23, 18.02], [-0.0, 0.28, 18.02], [-1.9, 2.11, 18.12], [-11.42, 0.3, 20.62], [-1.92, 6.1, 20.77], [-1.93, 2.06, 20.74], [-0.03, 3.92, 20.64], [-1.78, 2.12, 23.39], [-3.83, 7.87, 23.64], [-3.64, 4.05, 23.63], [-1.73, 5.84, 23.59], [-9.51, 6.94, 6.83], [-7.61, 4.76, 6.99], [-7.61, 0.69, 7.27], [-9.52, 2.56, 7.13], [-7.62, 0.84, 9.8], [-9.52, 6.6, 9.74], [-9.52, 2.69, 9.78], [-7.62, 4.49, 9.87], [-9.52, 2.69, 12.44], [-7.62, 0.56, 12.54], [-7.62, 4.51, 12.54], [-9.52, 6.34, 12.64], [-7.62, 4.52, 15.18], [-9.52, 2.4, 15.28], [-9.52, 6.35, 15.28], [-7.62, 0.27, 15.38], [-9.52, 6.36, 17.92], [-7.62, 4.23, 18.02], [-7.62, 0.28, 18.02], [-9.52, 2.11, 18.12], [-7.6, 0.29, 20.67], [-9.52, 6.06, 20.76], [-9.48, 2.12, 20.73], [-7.6, 3.97, 20.88], [-9.57, 2.17, 23.34], [-11.32, 0.03, 23.39], [-0.01, 4.04, 23.1], [-9.64, 5.72, 23.63], [-7.27, 3.71, 44.37], [-6.7, 7.76, 44.18], [-4.63, 6.1, 44.19], [-7.97, 1.79, 43.61], [-5.24, 3.87, 43.7], [-5.04, 7.71, 43.38], [-8.01, 5.69, 43.72], [-10.31, 1.55, 43.8], [-8.99, 7.51, 42.56], [-9.07, 4.27, 42.1], [-5.74, 7.61, 41.69], [-6.31, 4.5, 41.66], [-7.46, 2.11, 41.37], [-10.36, 5.77, 40.69], [-7.81, 7.81, 40.68], [-7.84, 3.89, 40.72], [-5.32, 1.88, 40.41], [-8.12, 5.66, 40.0], [-9.39, 3.28, 39.68], [-9.62, 0.35, 39.4], [-6.8, 3.46, 39.09], [-6.55, 0.47, 38.81], [-5.26, 6.03, 38.52], [-8.13, 1.93, 37.96], [-4.96, 3.86, 37.87], [-4.96, 7.81, 37.87], [-7.49, 5.79, 37.79], [-10.37, 1.7, 37.22], [-9.08, 7.25, 36.94], [-8.82, 4.27, 36.65], [-5.97, 7.39, 36.3], [-6.23, 4.41, 36.02], [-7.51, 2.06, 35.74], [-10.35, 5.87, 35.16], [-7.82, 7.8, 35.08], [-7.81, 3.84, 35.08], [-5.28, 1.83, 35.0], [-8.12, 5.63, 34.43], [-9.4, 3.28, 34.15], [-9.66, 0.3, 33.86], [-6.8, 3.43, 33.51], [-6.55, 0.44, 33.23], [-5.26, 6.0, 32.94], [-8.13, 1.9, 32.37], [-4.96, 3.83, 32.29], [-4.96, 7.78, 32.29], [-7.49, 5.76, 32.21], [-10.37, 1.66, 31.63], [-9.08, 7.22, 31.35], [-8.82, 4.23, 31.07], [-6.02, 7.34, 30.76], [-6.23, 4.34, 30.44], [-7.62, 2.03, 30.14], [-10.36, 5.76, 29.59], [-7.83, 7.79, 29.5], [-7.83, 3.82, 29.45], [-5.31, 2.04, 29.52], [-8.1, 5.62, 28.82], [-9.45, 3.44, 28.51], [-9.98, 0.24, 28.61], [-6.73, 3.27, 28.05], [-6.73, 0.06, 27.47], [-5.22, 5.96, 27.36], [-7.45, 1.8, 26.23], [-5.01, 3.87, 26.58], [-4.83, 7.79, 27.08], [-7.59, 5.95, 26.58], [-10.97, 1.64, 26.2], [-9.02, 7.81, 25.98], [-8.03, 3.89, 25.71], [-1.56, 3.71, 44.37], [-0.99, 7.76, 44.18], [-10.34, 6.1, 44.19], [-2.26, 1.79, 43.61], [-10.95, 3.87, 43.7], [-10.75, 7.71, 43.38], [-2.3, 5.69, 43.72], [-4.6, 1.55, 43.8], [-3.28, 7.51, 42.56], [-3.36, 4.27, 42.1], [-0.02, 7.61, 41.69], [-0.6, 4.5, 41.66], [-1.75, 2.11, 41.37], [-4.65, 5.77, 40.69], [-2.1, 7.81, 40.68], [-2.13, 3.89, 40.72], [-11.03, 1.88, 40.41], [-2.41, 5.66, 40.0], [-3.68, 3.28, 39.68], [-3.91, 0.35, 39.4], [-1.09, 3.46, 39.09], [-0.83, 0.47, 38.81], [-10.97, 6.03, 38.52], [-2.42, 1.93, 37.96], [-10.67, 3.86, 37.87], [-10.67, 7.81, 37.87], [-1.78, 5.79, 37.79], [-4.66, 1.7, 37.22], [-3.37, 7.25, 36.94], [-3.11, 4.27, 36.65], [-0.26, 7.39, 36.3], [-0.51, 4.41, 36.02], [-1.8, 2.06, 35.74], [-4.64, 5.87, 35.16], [-2.1, 7.8, 35.08], [-2.1, 3.84, 35.08], [-10.99, 1.83, 35.0], [-2.4, 5.63, 34.43], [-3.69, 3.28, 34.15], [-3.95, 0.3, 33.86], [-1.09, 3.43, 33.51], [-0.83, 0.44, 33.23], [-10.97, 6.0, 32.94], [-2.42, 1.9, 32.37], [-10.67, 3.83, 32.29], [-10.67, 7.78, 32.29], [-1.78, 5.76, 32.21], [-4.66, 1.66, 31.63], [-3.37, 7.22, 31.35], [-3.11, 4.23, 31.07], [-0.29, 7.28, 30.77], [-0.48, 4.3, 30.4], [-1.83, 2.04, 30.08], [-4.61, 5.78, 29.68], [-2.02, 7.77, 29.48], [-2.14, 3.82, 29.41], [-10.98, 2.16, 29.52], [-2.37, 5.63, 28.85], [-3.76, 3.39, 28.58], [-4.11, 0.23, 28.68], [-1.06, 3.45, 27.89], [-1.07, 0.01, 27.34], [-10.83, 6.01, 26.9], [-2.0, 1.95, 26.31], [-10.21, 3.83, 26.39], [-10.6, 7.88, 26.94], [-1.91, 5.74, 26.54], [-5.06, 1.6, 26.44], [-3.45, 7.49, 25.93], [-3.04, 3.9, 25.66]], "relaxed_positions_A": [[-5.71, 6.94, 6.83], [-3.8, 4.76, 6.99], [-3.8, 0.69, 7.27], [-5.71, 2.56, 7.13], [-3.81, 0.84, 9.8], [-5.71, 6.6, 9.74], [-5.71, 2.69, 9.78], [-3.81, 4.49, 9.87], [-5.71, 2.69, 12.44], [-3.81, 0.56, 12.54], [-3.81, 4.51, 12.54], [-5.71, 6.34, 12.64], [-3.81, 4.52, 15.18], [-5.71, 2.4, 15.28], [-5.71, 6.35, 15.28], [-3.81, 0.27, 15.38], [-5.71, 6.36, 17.92], [-3.81, 4.23, 18.02], [-3.81, 0.28, 18.02], [-5.71, 2.11, 18.12], [-3.84, 0.3, 20.71], [-5.7, 6.05, 20.91], [-5.73, 2.15, 20.85], [-3.8, 3.95, 20.99], [-5.77, 2.17, 23.53], [-7.77, 7.82, 23.42], [-7.68, 4.03, 23.59], [-5.76, 5.76, 24.04], [-1.9, 6.94, 6.83], [-11.42, 4.76, 6.99], [-11.42, 0.69, 7.27], [-1.91, 2.56, 7.13], [-11.42, 0.84, 9.8], [-1.9, 6.6, 9.74], [-1.9, 2.69, 9.78], [0.0, 4.49, 9.87], [-1.9, 2.69, 12.44], [0.0, 0.56, 12.54], [0.0, 4.51, 12.54], [-1.9, 6.34, 12.64], [0.0, 4.52, 15.18], [-1.9, 2.4, 15.28], [-1.9, 6.35, 15.28], [0.0, 0.27, 15.38], [-1.9, 6.36, 17.92], [0.0, 4.23, 18.02], [0.0, 0.28, 18.02], [-1.9, 2.11, 18.12], [-11.41, 0.29, 20.62], [-1.92, 6.1, 20.77], [-1.93, 2.07, 20.74], [-0.03, 3.93, 20.64], [-1.79, 2.13, 23.4], [-3.83, 7.87, 23.66], [-3.64, 4.05, 23.64], [-1.74, 5.85, 23.59], [-9.51, 6.94, 6.83], [-7.61, 4.76, 6.99], [-7.61, 0.69, 7.27], [-9.52, 2.56, 7.13], [-7.62, 0.84, 9.8], [-9.52, 6.6, 9.74], [-9.52, 2.69, 9.78], [-7.62, 4.49, 9.87], [-9.52, 2.69, 12.44], [-7.62, 0.56, 12.54], [-7.62, 4.51, 12.54], [-9.52, 6.34, 12.64], [-7.62, 4.52, 15.18], [-9.52, 2.4, 15.28], [-9.52, 6.35, 15.28], [-7.62, 0.27, 15.38], [-9.52, 6.36, 17.92], [-7.62, 4.23, 18.02], [-7.62, 0.28, 18.02], [-9.52, 2.11, 18.12], [-7.6, 0.29, 20.67], [-9.51, 6.06, 20.75], [-9.48, 2.12, 20.73], [-7.59, 3.97, 20.87], [-9.57, 2.17, 23.33], [-11.33, 0.05, 23.41], [-0.01, 4.05, 23.1], [-9.62, 5.73, 23.59], [-7.27, 3.68, 44.37], [-6.69, 7.73, 44.18], [-4.63, 6.07, 44.2], [-7.97, 1.76, 43.62], [-5.23, 3.83, 43.71], [-5.04, 7.67, 43.39], [-8.0, 5.66, 43.72], [-10.3, 1.52, 43.8], [-8.99, 7.48, 42.56], [-9.06, 4.24, 42.11], [-5.73, 7.58, 41.69], [-6.31, 4.46, 41.67], [-7.46, 2.08, 41.37], [-10.36, 5.74, 40.7], [-7.8, 7.78, 40.69], [-7.83, 3.86, 40.72], [-5.32, 1.85, 40.41], [-8.12, 5.63, 40.01], [-9.39, 3.25, 39.68], [-9.62, 0.32, 39.41], [-6.8, 3.43, 39.1], [-6.54, 0.44, 38.81], [-5.25, 6.0, 38.53], [-8.13, 1.9, 37.96], [-4.95, 3.83, 37.88], [-4.95, 7.78, 37.88], [-7.49, 5.76, 37.79], [-10.36, 1.66, 37.22], [-9.08, 7.22, 36.94], [-8.82, 4.23, 36.66], [-5.96, 7.36, 36.31], [-6.22, 4.38, 36.02], [-7.51, 2.03, 35.74], [-10.35, 5.83, 35.17], [-7.81, 7.76, 35.09], [-7.81, 3.81, 35.09], [-5.27, 1.79, 35.0], [-8.11, 5.6, 34.43], [-9.4, 3.25, 34.15], [-9.66, 0.27, 33.86], [-6.8, 3.39, 33.51], [-6.54, 0.41, 33.23], [-5.25, 5.97, 32.94], [-8.13, 1.86, 32.38], [-4.95, 3.8, 32.29], [-4.95, 7.75, 32.29], [-7.49, 5.73, 32.21], [-10.36, 1.63, 31.64], [-9.08, 7.19, 31.36], [-8.82, 4.2, 31.07], [-6.02, 7.31, 30.76], [-6.22, 4.31, 30.45], [-7.61, 2.0, 30.15], [-10.36, 5.75, 29.6], [-7.83, 7.76, 29.5], [-7.83, 3.79, 29.45], [-5.31, 2.01, 29.53], [-8.11, 5.59, 28.83], [-9.44, 3.38, 28.5], [-9.96, 0.22, 28.59], [-6.72, 3.25, 28.05], [-6.73, 0.03, 27.48], [-5.22, 5.93, 27.37], [-7.46, 1.79, 26.27], [-4.99, 3.84, 26.59], [-4.83, 7.76, 27.08], [-7.6, 5.93, 26.58], [-11.0, 1.59, 26.15], [-9.0, 7.79, 25.99], [-8.05, 3.87, 25.71], [-1.56, 3.68, 44.37], [-0.98, 7.73, 44.18], [-10.34, 6.07, 44.2], [-2.26, 1.76, 43.62], [-10.94, 3.83, 43.71], [-10.75, 7.67, 43.39], [-2.29, 5.66, 43.72], [-4.59, 1.52, 43.8], [-3.28, 7.48, 42.56], [-3.35, 4.24, 42.11], [-0.02, 7.58, 41.69], [-0.6, 4.46, 41.67], [-1.74, 2.08, 41.37], [-4.65, 5.74, 40.7], [-2.09, 7.78, 40.69], [-2.12, 3.86, 40.72], [-11.03, 1.85, 40.41], [-2.41, 5.63, 40.01], [-3.67, 3.25, 39.68], [-3.91, 0.32, 39.41], [-1.09, 3.43, 39.1], [-0.83, 0.44, 38.81], [-10.97, 6.0, 38.53], [-2.42, 1.9, 37.96], [-10.66, 3.83, 37.88], [-10.66, 7.78, 37.88], [-1.78, 5.76, 37.79], [-4.65, 1.66, 37.22], [-3.37, 7.22, 36.94], [-3.1, 4.23, 36.66], [-0.25, 7.36, 36.31], [-0.51, 4.38, 36.02], [-1.8, 2.03, 35.74], [-4.63, 5.83, 35.17], [-2.1, 7.76, 35.09], [-2.1, 3.81, 35.09], [-10.98, 1.79, 35.0], [-2.4, 5.6, 34.43], [-3.68, 3.25, 34.15], [-3.94, 0.27, 33.86], [-1.09, 3.39, 33.51], [-0.83, 0.41, 33.23], [-10.97, 5.97, 32.94], [-2.42, 1.86, 32.38], [-10.66, 3.8, 32.29], [-10.66, 7.75, 32.29], [-1.78, 5.73, 32.21], [-4.65, 1.63, 31.64], [-3.37, 7.19, 31.36], [-3.1, 4.2, 31.07], [-0.29, 7.25, 30.77], [-0.47, 4.28, 30.41], [-1.82, 2.01, 30.09], [-4.62, 5.77, 29.69], [-2.03, 7.75, 29.49], [-2.13, 3.79, 29.42], [-10.98, 2.12, 29.52], [-2.37, 5.6, 28.86], [-3.74, 3.34, 28.57], [-4.11, 0.2, 28.68], [-1.04, 3.43, 27.89], [-1.06, -0.01, 27.4], [-10.84, 5.98, 26.87], [-2.02, 1.92, 26.34], [-10.24, 3.78, 26.41], [-10.6, 7.86, 26.93], [-1.91, 5.73, 26.55], [-5.07, 1.57, 26.44], [-3.44, 7.48, 25.95], [-3.03, 3.89, 25.67]], "largest_force_eV_per_A": 0.045}, "run_times": ["structure search with the learned potential PET-MAD and D3 (224 atoms): 811 s on 16 vCPUs (AMD EPYC).", "r²SCAN+rVV10 potentials and edges of a bulk crystal in our DFT code, 2 runs (4 to 20 atoms): 4 to 10 s each on 16 vCPUs (AMD EPYC, Intel Xeon).", "HSE06 band edges of a bulk crystal in our DFT code (4 atoms): 7 s on 16 vCPUs (AMD EPYC).", "HSE06 band edges of a bulk crystal in our DFT code (20 atoms): 14 s on 60 vCPUs (Intel Xeon).", "r²SCAN+rVV10 relaxation of a slab in our DFT code, 5 runs (84 to 224 atoms): 25 to 2,960 s each on 16 vCPUs (AMD EPYC, Intel Xeon).", "r²SCAN+rVV10 single point of a slab in our DFT code, 5 runs (84 to 224 atoms): 29 to 494 s each on 16 vCPUs (AMD EPYC, Intel Xeon)."]}